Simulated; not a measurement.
{"reaction": "RhCl(PF3)2 + AlH(CH3)2 → RhH(PF3)2 + Al(CH3)2Cl", "what": "Exchange of ligands in the gas: Cl on Rh changes places with H on the Al of AlH(CH3)2.", "about": "One reaction of two uncharged molecules in the gas. The first is a precursor for atomic layer or chemical vapour deposition, a fragment of one or the product of its earlier exchanges, and the other a co-reactant, etchant, by-product or radical that it may meet. Such reactions run where doses overlap, and are only analogues of those on a surface. The reaction was listed by rule, so the same pair may react faster in another way, and its molecules may never have been made. Each is taken as a monomer, though some, such as BH3 and many of Al's, dimerise. Formulas show which atoms are joined, and no multiple bonds.", "method": {"program": "PySCF 2.15.1, in Gaussian basis sets with density fitting. Elements beyond Kr have scalar-relativistic core potentials, and lighter ones no relativity.", "search": "The learned potential OrbMol-v2 searched each molecule's shapes, conformers and spins. It sought the path from random guesses with the bonds half made, and by drawing the free molecules together, and followed each saddle down on both sides. Isomers of one complex are taken to interconvert freely.", "structures": "The lowest few forms of each molecule and the lowest path's saddles were relaxed in ωB97X-D3(BJ), in def2-TZVP with def2-SVP on C and H. So were that path's intermediates, and the reactants' complex and the deepest one where the potential binds them by over 34 kJ/mol, in one whole spin. That functional also gave the harmonic vibrations (by finite differences), the dipoles, the Mayer bond orders and the Hirshfeld charges, whose free atoms are spherical, spin-restricted Hartree–Fock ones.", "energies": "Single points on those structures in def2-TZVPD, with no counterpoise correction. ωB97M-V is the main method, and each molecule has the spin that is lowest in it. Open shells are unrestricted, and so is a singlet saddle, pair's complex or molecule with a partly filled d shell, where ωB97X-D3(BJ) finds that lower. Those states were tested for stability only in that functional, from which the others start. The d⁰ molecules of Cr, Ru and Os were tested too, unless a doubt says otherwise, but are taken as open shells only where all four functionals prefer that by 8 kJ/mol or more, since exact exchange favours it. Other singlet molecules are restricted and untested. r²SCAN has no exact exchange, and usually puts barriers too low. Spin–orbit coupling is left out, but for the levels of free O, OH and halogen atoms, which are from separate first-order PBE0 runs in our DFT code.", "CCSD(T)": "On restricted Hartree–Fock orbitals with a frozen core, in def2-TZVPP, plus MP2's change on going to def2-QZVPP. It isn't extrapolated to a complete basis. Transition metals' outer s and p shells, and the d shells of Ga to Br and In to I, are correlated in these valence bases with no counterpoise correction, which overbinds their saddles and complexes (by up to 26 kJ/mol, or 39%, in a few tests in MP2).", "thermal_terms": "Ideal gases at 1 bar, of rigid rotors with unscaled harmonic vibrations, each in one conformer. The entropy of modes under about 100 cm⁻¹ is damped by Grimme's formula. All the methods share these terms.", "rates": "Transition-state theory from the free reactants over each saddle, with Eckart's tunnelling. That is in series with their meeting, as hard spheres 5 Å across, and with the products' parting, by detailed balance with such a meeting (or for a single product, with its falling apart at kT/h). They're forward rates, in the limit of high pressure, with any complex in a steady state. An error of 10 kJ/mol changes one eightfold at 300 °C. The shared entropies' error can be tenfold too, and isn't in the spread."}, "known_errors": ["Against measurements on small molecules, ωB97M-V missed three of our five marks. Its reaction enthalpies are off by 7 kJ/mol on average (8%) in 27 cases with no transition metal, which passed, and by 20 (24%) in 14 with one, which missed. Its 16 rates of abstraction are off threefold on average, which passed. Its 12 other rates are off twentyfold, and their changes between like cases by 106%, which missed. The worst are its only two of transition metals: Ti(NMe2)4 with NH3 is ten million times too slow, for no known reason, and Fe(CO)4 with H2, which changes spin, 20,000 times too fast. Its 20 activation energies are off by 7 kJ/mol (42%), which missed. In that order CCSD(T), which lacks that Ti case, is off by 6%, 16%, elevenfold, eightfold and 21%. Four more cases have no calculated rate. Nearly all the rates are of silanes and germanes, and none is of Mo, W, Ru, Rh or Ir, nor of an exchange between centres, a silylation, an addition to an oxo or a transfer of O.", "In 47 random cases with a rate, most of them small, a separate search from other random starts gave one over ten times higher in 1 (2%), by 300,000 times, and over ten times lower in 2.", "DFT refines only the potential's lowest saddle for a stage, unless that fails. "], "molecules": {"RhCl(PF3)2": {"spin": "singlet", "reacting_bonds": ["Rh–Cl 2.26 Å, order 0.86"], "charges_e": ["Rh +0.13"], "dipole_D": 2.99, "symmetry_number": 1}, "AlH(CH3)2": {"spin": "singlet", "reacting_bonds": ["Al–H 1.59 Å, order 0.94"], "charges_e": ["Al +0.55"], "dipole_D": 0.75, "symmetry_number": 2}, "RhH(PF3)2": {"spin": "singlet", "reacting_bonds": ["Rh–H 1.63 Å, order 0.71"], "charges_e": ["Rh +0.07"], "dipole_D": 2.06, "symmetry_number": 1}, "Al(CH3)2Cl": {"spin": "singlet", "reacting_bonds": ["Al–Cl 2.11 Å, order 1.14"], "charges_e": ["Al +0.58"], "dipole_D": 2.18, "symmetry_number": 2}}, "reaction_enthalpy_at_298_K_kJ_mol": {"ωB97M-V": -81.5, "PW6B95-D3(BJ)": -76.3, "PBE0-D3(BJ)": -76.5, "r²SCAN-D4": -68.7, "CCSD(T)": -72.5, "range": "12.8 kJ/mol, 17% of their mean size", "signs": "agree"}, "of_which_zero_point_kJ_mol": 1.8, "reaction_entropy_at_298_K_J_mol_K": 5.1, "ωB97M-V_reaction_free_energy_at_1_bar_kJ_mol": {"100 °C": -83.8, "200 °C": -84.8, "300 °C": -86.0, "400 °C": -87.2}, "paths": [{"whole_spin": "singlet", "tries": 64, "path": "The lowest found. A lower one may exist.", "stages": [{"no_barrier": "On the potential the free reactants can fall together into an intermediate with both the old and the new bonds with no barrier. ωB97X-D3(BJ) single points at 20 places on that approach, from +7 to -270 kJ/mol over those molecules in their lowest spins, show none over 4 kJ/mol, though one between two of them wouldn't show, and that functional and basis tend to bind more than ωB97M-V does."}, {"no_barrier": "On the potential the free products can fall together into an intermediate with both the old and the new bonds with no barrier. ωB97X-D3(BJ) single points at 23 places on that approach, from +4 to -198 kJ/mol over those molecules in their lowest spins, show none over 4 kJ/mol, though one between two of them wouldn't show, and that functional and basis tend to bind more than ωB97M-V does."}], "lowest_complexes_found": [{"what": "an intermediate with both the old and the new bonds", "enthalpy_over_the_free_reactants_at_298_K_kJ_mol": {"ωB97M-V": -245.7, "PW6B95-D3(BJ)": -244.2, "PBE0-D3(BJ)": -247.5, "r²SCAN-D4": -243.4, "range": "4.1 kJ/mol, 2% of their mean size", "signs": "agree"}, "entropy_at_298_K_J_mol_K": -181.8, "parting": ["Rh–Cl 2.39 Å, order 0.52", "Al–H 1.80 Å, order 0.35"], "forming": ["Rh–H 1.68 Å, order 0.52", "Al–Cl 2.25 Å, order 0.65"], "other_bonds_between_the_two": ["Rh–Al 2.74 Å, order 0.23"], "charge_on_the_first_reactants_atoms_e": 0.04}, {"what": "the reactants' complex", "enthalpy_over_the_free_reactants_at_298_K_kJ_mol": {"ωB97M-V": -164.4, "PW6B95-D3(BJ)": -166.4, "PBE0-D3(BJ)": -165.1, "r²SCAN-D4": -163.0, "range": "3.4 kJ/mol, 2% of their mean size", "signs": "agree"}, "entropy_at_298_K_J_mol_K": -192.5, "parting": ["Rh–Cl 2.41 Å, order 0.53", "Al–H 1.59 Å, order 0.88"], "forming": ["Rh–H 3.00 Å, order 0.06", "Al–Cl 2.28 Å, order 0.64"], "other_bonds_between_the_two": ["Rh–Al 2.60 Å, order 0.33", "Rh–C 2.20 Å, order 0.58"], "charge_on_the_first_reactants_atoms_e": 0.08}]}], "rates": {"no_saddle": "The methods enter only by the reaction's free energy, so their agreement says nothing of the rate's error.", "°C": [100, 200, 300, 400], "log10_rate_constant_cm3_per_molecule_and_s": {"hard spheres": [-9.5, -9.4, -9.4, -9.4]}, "ωB97M-V_log10_chance_per_collision": [0.0, 0.0, 0.0, 0.0], "ωB97M-V_limited_at_300_°C_by": "the reactants' meeting, so this is only a ceiling, and the need to line up can make the real rate far lower"}, "doubts": ["Some of these results are doubtful; see the notes after them."], "notes_on_the_results": {"doubts": ["At 100 °C and 1 bar a complex's free energy in ωB97M-V is 94 kJ/mol under both the free reactants' and the products'. So once collisions have cooled it the pair can be held there, and the products may come far more slowly than this rate, which counts only free reactants."]}, "run_times": ["search over shapes, conformers and spins, with the learned potential OrbMol-v2, 4 runs (10 atoms): 15 to 28 s each on 4 vCPUs (AMD EPYC, Intel Xeon).", "ωB97X-D3(BJ) relaxations and vibrations, and single points in four functionals, in PySCF, 2 runs (10 atoms): 844 to 1,721 s each on 16 vCPUs (AMD EPYC).", "ωB97X-D3(BJ) relaxations and vibrations, and single points in four functionals, in PySCF, 2 runs (10 atoms): 106 to 141 s each on 4 vCPUs (AMD EPYC).", "search for a reaction's path, with the learned potential OrbMol-v2 (20 atoms): 496 s on 16 vCPUs (AMD EPYC).", "ωB97X-D3(BJ) single points along a path, in PySCF, 2 runs (20 atoms): 1,764 to 2,152 s each on 32 vCPUs (AMD EPYC).", "ωB97X-D3(BJ) relaxation of a complex, its vibrations, and single points in four functionals, in PySCF, 2 runs (20 atoms): 2,088 to 2,644 s each on 32 vCPUs (Intel Xeon).", "CCSD(T) in a triple-zeta basis, and MP2 in that and a quadruple-zeta one, in PySCF, 2 runs (10 atoms): 2,489 to 4,893 s each on 32 vCPUs (Intel Xeon).", "CCSD(T) in a triple-zeta basis, and MP2 in that and a quadruple-zeta one, in PySCF (10 atoms): 158 s on 4 vCPUs (AMD EPYC).", "CCSD(T) in a triple-zeta basis, and MP2 in that and a quadruple-zeta one, in PySCF (10 atoms): 167 s on 8 vCPUs (AMD EPYC)."]}